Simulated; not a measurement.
{"series": "Ordered monolayers: R = pentafluorophenyl; bare Ir(111); 3.93 molecules per nm²", "what_changes": "the head", "about": "These values are gathered from the members' own records, and the series may have further members that aren't given here. A pair of members is compared in the methods that have both. The methods disagree on it if two put it in opposite orders, each by more than any stated margin, and it's otherwise too close to tell if one is within that margin. Signs are counted likewise. A percentage is null where the mean size is within the margin. Agreement between methods doesn't show that they're right.", "quantities": [{"quantity": "the energy of the equation, per molecule, in eV"}, {"quantity": "the change of work function, in eV", "methods_and_checks": ["Plane-wave PAW DFT in VASP 6.6.1, at 0 K with no vibrations. rev-vdW-DF2 relaxed the structures, and r²SCAN+rVV10, optB88-vdW and BEEF-vdW are single points on those. These calculations missed our marks against measured monolayers, as their changes of work function are off by 69 to 87%, mostly too negative, and their energies are unchecked. A second, harder search of 55 random layers found a packing over 0.1 eV lower for 3 of them, by up to 0.3 eV (16%). It moved their changes of work function, which depend strongly on the packing, by about 0.14 eV (12%) on average, and by up to 1.6 eV."], "members": [{"member": "R–COOH → RCOO* + ½ H₂", "rev-vdW-DF2": -0.44, "r²SCAN+rVV10": -0.46, "optB88-vdW": -0.36, "BEEF-vdW": -0.24}, {"member": "R–PO(OH)₂ → RPO₃H* + ½ H₂", "rev-vdW-DF2": -0.83, "r²SCAN+rVV10": -0.84, "optB88-vdW": -0.75, "BEEF-vdW": -0.61}, {"member": "R–SH → RS* + ½ H₂", "rev-vdW-DF2": -0.33, "r²SCAN+rVV10": -0.34, "optB88-vdW": -0.26, "BEEF-vdW": -0.13}], "agreement": {"margin": 0.3, "all methods": {"on_each_member's_sign": {"agree": 1, "disagree": 0, "too_close_to_tell": 2}, "on_each_pair's_order": {"agree": 2, "disagree": 0, "too_close_to_tell": 1}}, "r²SCAN+rVV10 against rev-vdW-DF2": {"on_each_member's_sign": {"agree": 3, "disagree": 0}, "on_each_pair's_order": {"agree": 2, "disagree": 0, "too_close_to_tell": 1}, "mean_difference": -0.0133, "mean_absolute_difference_as_percent_of_the_mean_size": 2.5, "mean_absolute_difference_in_changes_between_members_as_percent_of_their_mean_size": 2.0}, "optB88-vdW against rev-vdW-DF2": {"on_each_member's_sign": {"agree": 2, "disagree": 0, "too_close_to_tell": 1}, "on_each_pair's_order": {"agree": 2, "disagree": 0, "too_close_to_tell": 1}, "mean_difference": 0.0767, "mean_absolute_difference_as_percent_of_the_mean_size": 14.4, "mean_absolute_difference_in_changes_between_members_as_percent_of_their_mean_size": 2.0}, "BEEF-vdW against rev-vdW-DF2": {"on_each_member's_sign": {"agree": 1, "disagree": 0, "too_close_to_tell": 2}, "on_each_pair's_order": {"agree": 2, "disagree": 0, "too_close_to_tell": 1}, "mean_difference": 0.207, "mean_absolute_difference_as_percent_of_the_mean_size": 38.8, "mean_absolute_difference_in_changes_between_members_as_percent_of_their_mean_size": 4.0}}}]}